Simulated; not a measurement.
{"formula": "PmP3O9", "space_group": "Cc", "property": "effective masses", "method": {"name": "r²SCAN without spin–orbit coupling or phonons, as the bare bands' conductivity masses, averaged over each edge's carriers at 300 K", "program": "Our DFT code and BoltzTraP2 26.3.1"}, "notes": ["A carrier's mass is the harmonic mean over directions.", "The distance to the next band is the least at one k-point, among the states within 0.1 eV of the edge.", "Real 4f levels, which are left out, can lie within the gap, and then take the place of a band edge.", "Coordinates of k are in the reciprocal axes of the conventional cell.", "The remaining notes are on the crystal's structure and ground state.", "Pm is calculated as trivalent, with its 4f electrons held in the core, so their moment and levels are left out. Its PAW file is pslibrary's, regenerated with an added f projector that was set by agreement with VASP.", "The gap in r²SCAN is usually too narrow, but the 4f levels that are left out, above all Pr's and Tb's, can really lie inside a wide gap, and make the real one narrower still."], "caution": "Some of these results are doubtful; see the notes after them.", "values": {"electron_mass_mₑ": 0.57, "electron_masses_by_direction_mₑ": {"along b": 0.58, "across that direction": 0.57}, "electron_density_of_states_mass_mₑ": 0.56, "effective_density_of_conduction_states_at_300_K_per_cm3": 1.1e+19, "conduction_bottom_at": "Γ", "distance_to_the_next_conduction_band_eV": 0.5, "hole_mass_mₑ": 8.9, "hole_masses_by_direction_mₑ": {"at 2° from c": 4.7, "at 2° from the normal to the bc plane": 12, "along b": 23}, "hole_density_of_states_mass_mₑ": 11, "effective_density_of_valence_states_at_300_K_per_cm3": 9.3e+20, "valence_top_at": "near k = (0.49, 0, 0.25)", "distance_to_the_next_valence_band_eV": 0.0}, "structure": {"cell": {"a": 14.547, "b": 6.827, "c": 10.26, "beta": 127.81}, "sites": [["Pm", "4a", 0, 0.2308, 0], ["P", "4a", 0.1553, 0.4103, 0.837], ["P", "4a", 0.2572, 0.0899, 0.7745], ["P", "4a", 0.3423, 0.395, 0.6579], ["O", "4a", 0.0777, 0.3126, 0.8659], ["O", "4a", 0.1016, 0.4966, 0.1739], ["O", "4a", 0.1365, 0.024, 0.6395], ["O", "4a", 0.2287, 0.4249, 0.4727], ["O", "4a", 0.2552, 0.2606, 0.8797], ["O", "4a", 0.3119, 0.1903, 0.6959], ["O", "4a", 0.3427, 0.0582, 0.3933], ["O", "4a", 0.3529, 0.4497, 0.2687], ["O", "4a", 0.4443, 0.3657, 0.6594]], "relaxed_in": "r²SCAN", "starting_structure": "a guess, made by putting other elements into another crystal's structure, and relaxing or resizing it with learned potentials"}, "ground_state": {"method": "r²SCAN", "program": "our DFT code", "energy_above_hull_meV_per_atom": 24, "magnetic_order_without_4f_moments": "none"}, "notes_on_the_results": {"notes": ["The remaining notes are on the crystal's structure and ground state.", "The crystal lies 24 meV per atom above another structure of this formula, one built by analogy with a form of SmP₃O₉, in space group C222_1."], "on_the_method": {"known_error": "We have no test on bands as narrow as its holes', whose masses depend strongly on the functional, and whose real carriers often hop as small polarons."}}, "run_times": {"this_property": ["Our DFT code, r²SCAN single point with band energies, 6 runs (26 atoms, 24 k-points): from 10 s (bands at 12 k-points) to 1.8 min (bands at 268 k-points) on 16 vCPUs, summing to 5.3 min.", "Our DFT code, r²SCAN single point with band energies (26 atoms, 24 k-points, bands at 1 k-point): 25 s on 4 vCPUs (Intel Xeon).", "BoltzTraP2, band interpolation and Boltzmann transport (26 atoms, 8 bands, 508 irreducible k-points): 27 s on 4 vCPUs (AMD EPYC).", "Together these used 88 vCPU-minutes."]}}